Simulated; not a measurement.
{"property": "segregation of a dopant, solute or vacancy to a planar fault", "host": "Ta", "host_structure": "bcc", "fault": "coherent twin boundary on (1 1 2)", "guest": "interstitial C", "series": ["Interstitials at the coherent twin boundary on (1 1 2) in bcc Ta"], "definition": "A segregation energy is that of the cell with the guest at a site, less that with it at the reference, 7.4 Å from the fault's middle. A negative one means that the fault binds the guest. The crystal is mirrored across the boundary. As the clean fault relaxed, its two sides moved 0.5 Å sideways from the ideal structure's.", "method": "r²SCAN, with plane waves and PAW, in a fixed periodic cell of 156 sites, in which the faults lie 18 Å apart and the guest 9.3 Å from its images. The learned potential PET-MAD, which knows no charge, relaxed 18 starts, in the empty spheres near the fault and far from it. r²SCAN relaxed every atom from 5 starts, among them the potential's lowest forms, keeping each start's symmetry, with each grain's centre held sideways. The plane waves faded out smoothly about a cutoff of 390 eV, with Gaussian smearing of 0.2 eV, and energies are taken to zero width. It was relaxed on 4×4×1 k-points, and its energy is on 7×6×2 (generalised). The DFT code's search for lower electronic states ran on each final structure, on the coarser mesh, and included magnetic ones. PBEsol and RPBE repeated the main sites as single points on r²SCAN's structures, at 390 and 390 eV. The structures were scaled by 0.993 for PBEsol and 1.010 for RPBE, which brings the pure host to that functional's own volume. There is no spin–orbit coupling, and no vibration or temperature. Neighbours are listed out to 3.49 Å, or to 1.22 times the nearest one's distance if that is more.", "known_errors": "These segregation energies haven't been checked against measurements. Wider or longer cells, or denser k-meshes, moved the energies of ten substitutional solutes in nonmagnetic elemental metals by 0.005 eV (5%) on average, and at most by 0.02. Larger cells weren't tried in compounds. A search with three times the starts and no symmetry changed one of 13 cases drawn at random, none of them an interstitial, by over 0.01 eV. That was Ni in TiN, by 0.06, which can leave its site in several directions. A metal's expansion is an estimate, corrected by the finer mesh's stress and a guessed stiffness, and can differ by 0.05 Å from its relaxed structure's.", "doubts": ["This cell is narrow for an interstitial's strain in a bcc metal, and no wider one was tried.", "Some of these results are doubtful; see the notes after them."], "segregation_energy_on_the_lowest_site_found_in_the_fault's_own_layers_eV": {"r2SCAN": -0.414, "PBEsol": -0.445, "RPBE": -0.403}, "sites": [{"height_ang": -0.67, "segregation_energy_eV": {"r2SCAN": -0.414, "PBEsol": -0.445, "RPBE": -0.403}, "r2SCAN": {"neighbours_ang": "1 Ta at 2.071, 1 Ta at 2.093, 1 Ta at 2.162, 1 Ta at 2.174, 2 Ta at 2.254", "bader_charge_e": -2.04, "segregation_on_the_coarser_mesh_eV": -0.422}}, {"height_ang": -1.34, "r2SCAN": {"neighbours_ang": "1 Ta at 2.056, 1 Ta at 2.066, 1 Ta at 2.198, 1 Ta at 2.219, 1 Ta at 2.238, 1 Ta at 2.244, 1 Ta at 3.472", "bader_charge_e": -2.02, "segregation_on_the_coarser_mesh_eV": -0.088}}, {"height_ang": -2.71, "r2SCAN": {"neighbours_ang": "1 Ta at 2.050, 1 Ta at 2.056, 1 Ta at 2.209, 1 Ta at 2.224, 2 Ta at 2.232", "bader_charge_e": -2.03, "segregation_on_the_coarser_mesh_eV": 0.158}}, {"height_ang": -4.75, "segregation_energy_eV": {"r2SCAN": 0.053}, "r2SCAN": {"neighbours_ang": "2 Ta at 2.054, 2 Ta at 2.213, 2 Ta at 2.236", "bader_charge_e": -2.04, "segregation_on_the_coarser_mesh_eV": 0.046}}, {"height_ang": -7.44, "role": "the reference", "stands_at_eV": 0.0, "r2SCAN": {"neighbours_ang": "2 Ta at 2.055, 2 Ta at 2.214, 2 Ta at 2.229", "bader_charge_e": -2.04}}], "relaxation_volume_at_the_reference_from_the_cell's_pressure_r2SCAN_ang3": 8.0, "clean_fault_r2SCAN": {"energy_mJ_per_m2": 255, "expansion_along_the_normal_ang": 0.04, "volume_for_each_site_ang3": 18.09}, "perfect_crystal_r2SCAN": {"space_group": "Im-3m (229)", "unstrained_cell_to_which_the_indices_refer": {"a_ang": 3.305, "b_ang": 3.305, "c_ang": 3.305, "alpha": 90.0, "beta": 90.0, "gamma": 90.0}, "bulk_modulus_at_fixed_shape_and_sites_GPa": 200}, "structures_r2SCAN": {"about": "The atoms are those nearest the guest, in Å from it, with z along the fault's normal.", "cell_ang": [[0.0, -9.348, 0.0], [8.587, 4.674, 0.0], [0.0, 0.0, 35.15]], "at_a_height_of_-0.67_ang": ["C 0.000 0.000 0.000", "Ta -1.353 0.000 1.568", "Ta 1.283 0.000 -1.654", "Ta 1.674 0.000 1.368", "Ta -1.680 0.000 -1.379", "Ta 0.183 -2.246 -0.035", "Ta 0.183 2.246 -0.035", "Ta -2.677 2.326 0.001", "Ta -2.677 -2.326 0.001", "Ta -0.387 -2.363 2.778", "Ta -0.387 2.363 2.778", "Ta -0.810 2.332 -2.759", "Ta -0.810 -2.332 -2.759", "Ta 3.071 -2.339 -0.025", "Ta 3.071 2.339 -0.025", "Ta 0.588 0.000 4.062", "Ta 0.136 0.000 -4.175", "Ta 2.074 -2.388 -2.772", "Ta 2.074 2.388 -2.772", "Ta 4.047 0.000 -1.420", "Ta 2.471 -2.343 2.743", "Ta 2.471 2.343 2.743", "Ta -4.182 0.000 1.363", "Ta -2.323 0.000 4.161", "Ta -3.254 2.324 2.769", "Ta -3.254 -2.324 2.769", "Ta -2.713 0.000 -4.105", "Ta 1.080 4.674 -1.424", "Ta -1.222 -4.674 1.341", "Ta 3.020 0.000 -4.114"], "at_the_reference": ["C 0.000 0.000 0.000", "Ta 1.197 0.000 -1.670", "Ta -1.208 0.000 1.663", "Ta 1.795 0.000 1.293", "Ta -1.802 0.000 -1.290", "Ta -0.002 2.229 0.004", "Ta -0.002 -2.229 0.004", "Ta -0.912 2.332 -2.724", "Ta -0.912 -2.332 -2.724", "Ta 0.894 -2.335 2.731", "Ta 0.894 2.335 2.731", "Ta -2.873 2.337 0.023", "Ta -2.873 -2.337 0.023", "Ta 2.873 -2.340 -0.019", "Ta 2.873 2.340 -0.019", "Ta 1.978 -2.402 -2.762", "Ta 1.978 2.402 -2.762", "Ta 0.024 0.000 -4.163", "Ta -0.057 0.000 4.165", "Ta -1.993 2.397 2.765", "Ta -1.993 -2.397 2.765", "Ta 3.948 0.000 -1.376", "Ta -3.958 0.000 1.381", "Ta 2.786 0.000 4.067", "Ta -2.814 0.000 -4.059", "Ta 0.971 4.674 -1.357", "Ta -0.982 -4.674 1.365", "Ta 2.925 0.000 -4.108", "Ta -2.954 0.000 4.114", "Ta 3.740 -2.310 2.718"]}, "notes_on_the_results": {"doubts": ["Octahedral voids that are alike in the perfect crystal probably differ in this cell by their direction. For N and O in Mo, two such voids far from the twin differ by 0.04 eV in r²SCAN, which is 3% of the main value but can exceed a lesser site's whole energy."]}, "run_times": ["r²SCAN relaxation of the perfect crystal, in the DFT code (1 atoms): 18 s on 8 vCPUs (AMD EPYC).", "a search of a boundary's structures on the learned potential PET-MAD (26 atoms): 58 s on 16 vCPUs (AMD EPYC).", "r²SCAN relaxation of a fault, with single points of it and of the perfect crystal, in the DFT code, in which at least one calculation stopped for want of memory (26 atoms): 2,275 s on 16 vCPUs (AMD EPYC).", "a search of a guest's sites and forms on the learned potential PET-MAD (156 atoms): 45 s on 16 vCPUs (AMD EPYC).", "r²SCAN runs of the wide cell without a guest, in the DFT code, 2 runs (156 atoms): 474 to 1,662 s each on 16 vCPUs (AMD EPYC, Intel Xeon).", "r²SCAN relaxation and single point of a guest at one site, in the DFT code, 5 runs (157 atoms): 101 to 130 s each on one H100.", "PBEsol search for the perfect crystal's volume, in the DFT code (1 atoms): 7 s on 8 vCPUs (AMD EPYC).", "PBEsol single points on r²SCAN's structures, in the DFT code, 2 runs (157 atoms): 47 s each on one H100.", "RPBE search for the perfect crystal's volume, in the DFT code (1 atoms): 6 s on 8 vCPUs (AMD EPYC).", "RPBE single points on r²SCAN's structures, in the DFT code, 2 runs (157 atoms): 48 to 49 s each on one H100."]}